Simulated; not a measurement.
{"formula": "BeS", "space_group": "R3m", "property": "a calculation that gave no result", "of": {"calculation": "the study of doping limits"}, "method": {"name": "the study of doping limits, for the crystal as relaxed in r²SCAN", "program": "VASP 6.6.1"}, "notes": ["The remaining notes are on the crystal's structure and ground state.", "The gap in r²SCAN is typically 20 to 30% too narrow, by our tests."], "structure": {"cell": {"a": 3.442, "c": 168.76}, "sites": [["Be", "3a", 0, 0, 0], ["Be", "3a", 0, 0, 0.0334], ["Be", "3a", 0, 0, 0.0668], ["Be", "3a", 0, 0, 0.1168], ["Be", "3a", 0, 0, 0.1668], ["Be", "3a", 0, 0, 0.2167], ["Be", "3a", 0, 0, 0.2667], ["Be", "3a", 0, 0, 0.3167], ["Be", "3a", 0, 0, 0.3834], ["Be", "3a", 0, 0, 0.4335], ["Be", "3a", 0, 0, 0.4834], ["Be", "3a", 0, 0, 0.5334], ["Be", "3a", 0, 0, 0.5834], ["Be", "3a", 0, 0, 0.6334], ["Be", "3a", 0, 0, 0.6834], ["Be", "3a", 0, 0, 0.7501], ["Be", "3a", 0, 0, 0.8001], ["Be", "3a", 0, 0, 0.8501], ["Be", "3a", 0, 0, 0.9001], ["Be", "3a", 0, 0, 0.95], ["S", "3a", 0, 0, 0.0125], ["S", "3a", 0, 0, 0.0459], ["S", "3a", 0, 0, 0.0793], ["S", "3a", 0, 0, 0.1293], ["S", "3a", 0, 0, 0.1793], ["S", "3a", 0, 0, 0.2292], ["S", "3a", 0, 0, 0.2792], ["S", "3a", 0, 0, 0.3292], ["S", "3a", 0, 0, 0.396], ["S", "3a", 0, 0, 0.446], ["S", "3a", 0, 0, 0.4959], ["S", "3a", 0, 0, 0.5459], ["S", "3a", 0, 0, 0.5959], ["S", "3a", 0, 0, 0.6458], ["S", "3a", 0, 0, 0.6959], ["S", "3a", 0, 0, 0.7626], ["S", "3a", 0, 0, 0.8126], ["S", "3a", 0, 0, 0.8626], ["S", "3a", 0, 0, 0.9126], ["S", "3a", 0, 0, 0.9625]], "relaxed_in": "r²SCAN", "starting_structure": "a guess, made by putting other elements into another crystal's structure, and relaxing or resizing it with learned potentials"}, "ground_state": {"method": "r²SCAN", "program": "our DFT code", "energy_above_hull_meV_per_atom": 0, "magnetic_order": "none"}, "notes_on_the_results": {"notes": ["It was stopped before it finished."]}, "run_times": {"this_calculation": ["Our DFT code, r²SCAN single point (40 atoms, 49 k-points): 8 s on 16 vCPUs (Intel Xeon).", "Our DFT code, HSE06 single point with band energies (40 atoms, 49 k-points, bands at 1 k-point): 2.0 min on 32 vCPUs (Intel Xeon).", "Our DFT code, r²SCAN single point with band energies (40 atoms, 100 k-points, bands at 4 k-points): 27 s on 16 vCPUs (Intel Xeon).", "Our DFT code, r²SCAN DFPT Γ-point phonons, permittivity and Born charges with their ground state (40 atoms, 49 k-points, 240-point k-mesh for the field's response in a reduced basis): 77 min on 16 vCPUs (Intel Xeon).", "Our DFT code, RPA@r²SCAN dielectric matrix at one q-point with its ground state (40 atoms, 16 k-points, 2,408 empty bands, 100 eV screening cutoff): 8.9 min on 16 vCPUs (Intel Xeon).", "Our DFT code, r²SCAN DFPT permittivity and Born charges with their ground state (40 atoms, 49 k-points, 240-point k-mesh for the field's response in a reduced basis): 9.4 min on 16 vCPUs (AMD EPYC).", "Our DFT code, DD-RSH-CAM's screened stand-in single point with band energies (40 atoms, 49 k-points, bands at 1 k-point): 2.2 min on 32 vCPUs (AMD EPYC).", "Our DFT code, DD-RSH-CAM single point (40 atoms, 49 k-points): 2.2 min on 32 vCPUs (AMD EPYC).", "pydefect, finite-size charge corrections, 29 runs: 7 to 19 s each on 4 vCPUs, summing to 5.9 min."]}}